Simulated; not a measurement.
{"formula": "Eu3MnAlS7", "space_group": "P6_3", "property": "orbital make-up of the electronic states", "method": {"name": "r²SCAN, with Löwdin's projections of the states", "program": "our DFT code", "known_error": "In our tests on 61 crystals, our DFT code and VASP agreed within 0.05 eV on a centre and 1 point on a share nine times in ten, but another choice of orbitals often changes a share by 10 to 60% of itself, and typically moves a centre by 0.1 eV, or by 0.3 for an early metal's d and 0.7 for a metal's p."}, "notes": ["Our DFT code projects the states on free atoms' orbitals, made orthogonal by Löwdin's method, and our own script averages over energy, so counts and shares are approximate.", "A shell's centre is the mean energy of the middle 80% of its filled states, over all its element's atoms, and its marks are the means around their 10% and 90% points. Its count includes its share of the bonds, so a formally empty shell has one too.", "Energies are from the Fermi level, and states are counted down to −12 eV, or −17 for Eu 5d, Al 3p and S 3p. A shell may have gaps between its marks, so its centre is a mean and needn't be a level. Weight in a distant band can pull a mark far out, and the centre too.", "Densities of states are of both spins, and are converged to about 5%, except beside narrow peaks and in dips. Those at the Fermi level are averaged over about 0.1 eV, so beside a steep edge they take in its tail.", "The rest of the states lies in shells that aren't named, such as most elements' outer s, or in no orbital, as between the atoms. Most metals' empty p shells aren't projected on, so their neighbours' counts and shares take in part of that weight.", "The d shell of Eu is wide enough to take in part of the neighbours' states, so its weight in the filled states and at the Fermi level can be too high.", "These states are calculated without spin–orbit coupling, which would split Eu 4f.", "The remaining notes are on the crystal's structure and ground state.", "r²SCAN can make the volume of a compound of divalent Eu 5% too small.", "r²SCAN can give a metal moments that are too large, or that the real one lacks, and can choose the wrong order."], "caution": "The crystal's structure or ground state is in some doubt; see the notes after the results.", "values": {"filled_shells": {"Eu 5d": {"electrons_per_atom": 1.6, "centre_eV": null, "lower_mark_eV": null, "upper_mark_eV": -1.3}, "Eu 4f": {"electrons_per_atom": 6.6, "centre_eV": -0.61, "lower_mark_eV": -1.1, "upper_mark_eV": -0.3}, "Mn 3d": {"electrons_per_atom": 5.2, "centre_eV": -3.8, "lower_mark_eV": -5.1, "upper_mark_eV": -2.0}, "Al 3p": {"electrons_per_atom": 1.6, "centre_eV": null, "lower_mark_eV": null, "upper_mark_eV": -2.2}, "S 3p": {"electrons_per_atom": 4.7, "centre_eV": -2.58, "lower_mark_eV": -4.7, "upper_mark_eV": -1.1}}, "states_at_the_fermi_level_per_eV_per_atom": 1.0, "mean_states_per_eV_per_atom_in_ranges_from_the_fermi_level": {"−1.5 to 0 eV": 1.52, "−0.3 to 0 eV": 0.64, "0 to 0.3 eV": 0.56, "0 to 1.5 eV": 0.26}, "shares_at_the_fermi_level_percent": {"Eu 4f": 77, "S 3p": 16, "Mn 3d": 4, "Eu 5d": 2, "the rest": 1}, "states_at_the_fermi_level_per_eV_per_atom_of_its_element": {"Eu 5d": 0.078, "Eu 4f": 3.09, "Mn 3d": 0.43, "Al 3p": 0.012, "S 3p": 0.27}}, "structure": {"cell": {"a": 10.039, "c": 6.198}, "sites": [["Eu", "6c", 0.1429, 0.3875, 0], ["Mn", "2a", 0, 0, 0.3183], ["Al", "2b", "1/3", "2/3", 0.4224], ["S", "2b", "1/3", "2/3", 0.7796], ["S", "6c", 0.0835, 0.2151, 0.5775], ["S", "6c", 0.1, 0.5848, 0.2789]], "relaxed_in": "r²SCAN", "starting_structure": "a guess, made by putting other elements into another crystal's structure, and relaxing or resizing it with learned potentials"}, "ground_state": {"method": "r²SCAN", "program": "our DFT code", "energy_above_hull_meV_per_atom": 12, "magnetic_order": "ferromagnetic"}, "notes_on_the_results": {"notes": ["Part of Eu 5d lies far down, among the s bands, which pull its lower mark down to −12.5 eV, and can pull its centre too, which comes out at −4.51 eV, so neither is given as a value.", "Part of Al 3p lies far down, among the s bands, which pull its lower mark down to −12.1 eV, and can pull its centre too, which comes out at −6.37 eV, so neither is given as a value.", "Within 1.5 eV of the Fermi level the density of states, per eV and atom and averaged over about 0.1 eV, is highest (3.08) at −0.45 eV. It stays above half of that from −0.93 to −0.33 eV. Within 1.5 eV of the Fermi level it is lowest (0.034) at +0.90 eV.", "The remaining notes are on the crystal's structure and ground state.", "The Mn ions lie on a symmetry axis and, by a rough count from the net moment, may have their d level partly filled. Uniform strains that split it led to no clearly lower state, but no run started from a Jahn–Teller distortion that alternates from ion to ion. So r²SCAN could have missed a gap that needs such a distortion, or an order of the orbitals or charges.", "r²SCAN puts europium's filled 4f states too high, which often closes a gap, and then makes its magnetic order unreliable. In that functional the crystal's electrons nearly fill whole bands, so the real one may well be a semiconductor."]}, "run_times": {"this_property": ["Our DFT code, r²SCAN single point with density of states (24 atoms, 96 k-points, 704-point k-mesh for the density of states, spin-polarised): 5.3 min on 16 vCPUs (Intel Xeon)."]}}